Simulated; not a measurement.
{"material": "R3m InSe(0001) on P-4m2 AlInP₂(100) [zincblende (110)]", "family": "junctions of semiconductors and insulators", "design": {"substrate": "AlInP2", "film": "InSe R3m", "fit": 1}, "method": "One abrupt interface between two stoichiometric slabs in vacuum, at 0 K, with the film strained to the substrate. Indices are on the axes of each space group's standard setting. Each crystal was relaxed beforehand in r²SCAN+rVV10 in VASP. The learned potential PET-MAD ranked its faces and endings, and with D3 chose the arrangement, and but for magnetic metals and some other magnets set the film's thinning and inner displacements and each slab's far face, which DFT holds as they are. r²SCAN+rVV10 in our DFT code (PAW, 480 eV, dipole correction) relaxed up to 6 Å on each side of the interface, and the same atoms of each slab alone, for up to three pairs of endings. The values are those of the pair with the highest work of separation less the cost of its two cuts, which is the potential's less what the bare slabs gain in DFT. Band edges are those of the unstrained bulk crystals in HSE06, plus any spin–orbit shift from r²SCAN in VASP, lined up by the atoms' potentials in each slab's middle, and followed to the interface along any field there.", "check_against_measurements": {"summary": "The valence offsets were compared with published measurements on 103 pairs, whatever face was measured, and the conduction offsets on 40, many of them derived from measured gaps. They were 0.91 and 0.93 eV off (root mean square). Half of the valence offsets were within 0.38 eV, but 19 missed by over 1 eV, and the worst by 3.9 eV. Sorted afterwards, those with a face that is said to be made neutral by a partly filled plane, or with a warning of a field, did no better than predicting no change, and those with a gap of over 6 eV were about 1.2 eV off. The work and the dipole are unchecked. About a fifth of the library was added after this comparison: most of its magnets, ordered alloys and semimetals, every crystal of over 24 atoms, and those with Pr, Nd or a noble gas.", "properties": {"valence offset": {"bar": "missed, with a mean error in a change of 0.92 eV, against a bar of 0.35 and 1.76 for predicting no change", "least_change_taken_as_resolved": "0.95 eV"}, "conduction offset": {"bar": "missed, with a mean error in a change of 0.70 eV, against a bar of 0.35 and 1.42 for predicting no change", "least_change_taken_as_resolved": "0.95 eV"}}}, "known_limit": "Our DFT code often warns that a k-mesh, which is shifted off Γ, lacks the crystal's symmetry. For 107 bulk crystals with that warning, the HSE06 gaps were within 0.1 eV of VASP's. Its effect on the slabs is untested.", "warnings": ["Under this face, AlInP₂'s ordered cell has planes with unlike shares of In and Al, where a random alloy's are alike. So its bare levels and the values belong to this ordering and ending, and needn't be the alloy's.", "AlInP₂ is a small ordered cell, which stands for a crystal whose mixed atoms are usually disordered. Its gap and band edges may differ from a random one's by a few tenths of an eV.", "Nothing tests how far the two crystals would react in time, or whether this interface could be grown. Other faces, endings or oxygen contents can give very different values."], "substrate": {"formula": "AlInP2", "space_group": "P-4m2", "lattice_lengths_A": [4.0, 4.0, 5.688], "face": "(100)", "cells_in_the_ending": 1, "outer_planes_before_relaxing": "InP, AlP at 2.0 Å", "on_the_relaxed_bare_face": "each element's outermost atom lies at a depth of 0.0 Å for P, 0.6 Å for In and 2.1 Å for Al", "hse06_gap_eV": 2.19, "r2scan_rvv10_gap_without_spin_orbit_coupling_eV": 1.84, "spin_orbit_coupling_included": true, "bare_ionisation_energy_eV": 5.78, "bare_electron_affinity_eV": 3.59}, "film": {"formula": "InSe", "space_group": "R3m", "lattice_lengths_A": [4.022, 4.022, 25.297], "face": "(0001)", "cells_in_the_ending": 1, "outer_planes_before_relaxing": "Se, In at 1.3 Å", "on_the_relaxed_bare_face": "each element's outermost atom lies at a depth of 0.0 Å for Se and 1.3 Å for In", "note": "The lattice lengths are the unstrained crystal's, and the bare levels the strained film's.", "hse06_gap_eV": 1.12, "r2scan_rvv10_gap_without_spin_orbit_coupling_eV": 0.8, "spin_orbit_coupling_included": true, "bare_ionisation_energy_eV": 5.66, "bare_electron_affinity_eV": 4.53}, "fit": "10 cells of InSe(0001) on 6 of AlInP₂(100), with [10-10] along [011], in 136.5 Å² and 240 atoms; the film is strained by −0.2% and −2.4% in the plane and +1.0% along its normal", "values": {"valence_offset_eV": 0.05, "conduction_offset_eV": -1.01, "work_of_separation_J_per_m2": 0.21, "shortest_distance_across_A": 3.32, "interface_dipole_eV": -0.07, "alignment": "between types I and II, as the two valence edges are nearly level"}, "standard_errors": {"work_of_separation_J_per_m2": 0.01, "valence_offset_eV": 0.11, "conduction_offset_eV": 0.11, "interface_dipole_eV": 0.03, "shortest_distance_across_A": 0.03}, "definitions": {"valence_offset_eV": "The film's valence edge less the substrate's.", "conduction_offset_eV": "The film's conduction edge less the substrate's.", "work_of_separation_J_per_m2": "The energy to part the interface into two relaxed slabs, with the film still strained.", "shortest_distance_across_A": "The shortest distance between an atom of the substrate and one of the film.", "interface_dipole_eV": "How far joining raises the film's levels against the substrate's, from where a common vacuum level puts them.", "standard_errors": "Rough allowances for tied endings, a field in a slab, charge in r²SCAN's bands or a semimetal's gap on the k-mesh. They aren't statistical, and leave out the method's own error."}, "search": ["the learned potential PET-MAD, with D3's dispersion, relaxed 32 placings of 2 pairs of endings, and has a work of separation of 0.22 J/m² for this one", "AlInP₂ ends, before relaxing and in one cell of its face, in InP, AlP at 2.0 Å", "InSe ends, before relaxing and in one cell of its face, in Se, In at 1.3 Å", "AlInP₂'s indices are on its ordered cell's axes, and its (100) is the (110) face of its parent zincblende"], "other_endings": ["in the same DFT with AlInP₂ ending in AlP, InP at 2.0 Å, which ranks 0.02 J/m² behind: valence offset +0.28 eV, conduction offset −0.79 eV, dipole −0.01 eV and work of separation 0.19 J/m², with a bare ionisation energy of 5.94 eV for AlInP₂ and Se–P nearest across (its joined cell's furthest atom, of Al, moved 0.56 Å)", "another pair of endings ties with the first, in this ranking or in the potential's alone, so its values could have come first"], "bonding": "shortest distance across 3.32 Å (Se–P, the film's atom first); contacts within 1.17 times their covalent radii and 0.7 Å of both atoms' shortest: none", "structure": {"cell_A": [[4.0, 5.688, 0.0], [-15.998, 11.376, 0.0], [0.0, 0.0, 57.6]], "symbols": "Al P In P Al P In P Al P In P Al P In P Al P In P Al P In P Al P In P Al P In P Al P In P Al P In P Al P In P Al P In P Al P In P Al P In P Al P In P Al P In P Al P In P Al P In P Al P In P Al P In P Al P In P Al P In P Al P In P Al P In P Al P In P Al P In P Al P In P Al P In P Al P In P Al P In P Se In In Se Se In In Se Se In In Se Se In In Se Se In In Se Se In In Se Se In In Se Se In In Se Se In In Se Se In In Se Se In In Se Se In In Se Se In In Se Se In In Se Se In In Se Se In In Se Se In In Se Se In In Se Se In In Se Se In In Se Se In In Se Se In In Se Se In In Se Se In In Se Se In In Se Se In In Se Se In In Se Se In In Se Se In In Se Se In In Se", "substrate_atoms": 120, "positions_from_the_learned_potential_A": [[-10.0, 13.85, 7.52], [-12.0, 12.82, 6.85], [-12.0, 11.4, 8.97], [-10.0, 15.54, 9.14], [-10.0, 14.2, 11.12], [-12.0, 12.9, 11.06], [-12.0, 11.38, 13.09], [-10.0, 15.51, 13.09], [-10.0, 14.22, 15.09], [-12.0, 12.93, 15.09], [-12.0, 11.38, 17.09], [-10.0, 15.51, 17.09], [-10.0, 14.22, 19.09], [-12.0, 12.93, 19.09], [-12.0, 11.36, 21.07], [-10.01, 15.5, 21.07], [-10.02, 14.22, 23.09], [-12.02, 12.91, 23.1], [-12.01, 10.97, 24.69], [-10.03, 15.33, 25.15], [-6.0, 8.16, 7.52], [-8.0, 7.14, 6.85], [-8.0, 5.71, 8.97], [-6.0, 9.85, 9.14], [-6.0, 8.52, 11.12], [-8.0, 7.21, 11.06], [-4.0, 11.38, 13.09], [-6.0, 9.83, 13.09], [-6.0, 8.53, 15.09], [-8.0, 7.24, 15.09], [-4.0, 11.38, 17.09], [-6.0, 9.83, 17.09], [-6.0, 8.53, 19.09], [-8.0, 7.24, 19.09], [-3.99, 11.37, 21.07], [-6.0, 9.81, 21.09], [-5.99, 8.54, 23.13], [-7.99, 7.24, 23.11], [-3.98, 10.99, 24.69], [-5.99, 9.67, 25.2], [-10.0, 8.16, 7.52], [-8.0, 12.82, 6.85], [-8.0, 11.4, 8.97], [-10.0, 9.85, 9.14], [-10.0, 8.52, 11.12], [-8.0, 12.9, 11.06], [-8.0, 11.38, 13.09], [-10.0, 9.83, 13.09], [-10.0, 8.53, 15.09], [-8.0, 12.93, 15.09], [-8.0, 11.38, 17.09], [-10.0, 9.83, 17.09], [-10.0, 8.53, 19.09], [-8.0, 12.93, 19.09], [-8.0, 11.36, 21.07], [-10.0, 9.8, 21.1], [-10.0, 8.52, 23.13], [-8.02, 12.92, 23.1], [-8.01, 10.99, 24.68], [-10.0, 9.62, 25.21], [-2.0, 8.16, 7.52], [-4.0, 7.14, 6.85], [-4.0, 5.71, 8.97], [-2.0, 9.85, 9.14], [-2.0, 8.52, 11.12], [-4.0, 7.21, 11.06], [-4.0, 5.69, 13.09], [-2.0, 9.83, 13.09], [-2.0, 8.53, 15.09], [-4.0, 7.24, 15.09], [-4.0, 5.69, 17.09], [-2.0, 9.83, 17.09], [-2.0, 8.53, 19.09], [-4.0, 7.24, 19.09], [-4.0, 5.68, 21.08], [-2.0, 9.8, 21.1], [-1.99, 8.53, 23.14], [-4.0, 7.23, 23.12], [-4.01, 5.34, 24.76], [-1.99, 9.63, 25.22], [-14.0, 13.85, 7.52], [-0.0, 1.45, 6.85], [0.0, 0.02, 8.97], [2.0, 4.16, 9.14], [-14.0, 14.2, 11.12], [0.0, 1.53, 11.06], [0.0, 0.0, 13.09], [2.0, 4.14, 13.09], [2.0, 2.84, 15.09], [0.0, 1.55, 15.09], [0.0, 0.0, 17.09], [2.0, 4.14, 17.09], [2.0, 2.84, 19.09], [0.0, 1.55, 19.09], [3.98, 5.69, 21.08], [2.0, 4.11, 21.1], [1.98, 2.83, 23.15], [-0.03, 1.55, 23.11], [-12.04, 16.69, 24.72], [1.97, 3.94, 25.23], [-2.0, 2.47, 7.52], [-0.0, 7.14, 6.85], [0.0, 5.71, 8.97], [-2.0, 4.16, 9.14], [-2.0, 2.83, 11.12], [0.0, 7.21, 11.06], [0.0, 5.69, 13.09], [-2.0, 4.14, 13.09], [-2.0, 2.84, 15.09], [0.0, 7.24, 15.09], [0.0, 5.69, 17.09], [-2.0, 4.14, 17.09], [-2.0, 2.84, 19.09], [0.0, 7.24, 19.09], [-0.0, 5.67, 21.07], [-2.01, 4.11, 21.09], [-2.03, 2.84, 23.14], [-0.01, 7.21, 23.11], [-0.03, 5.28, 24.7], [-2.03, 3.94, 25.22], [-11.04, 13.28, 50.75], [-11.96, 15.38, 49.45], [-11.96, 15.38, 46.66], [-11.44, 9.3, 45.37], [-11.97, 15.37, 42.23], [-9.69, 15.2, 40.93], [-9.69, 15.19, 38.15], [-11.97, 15.37, 36.85], [-9.7, 15.18, 33.71], [-14.62, 11.6, 32.43], [1.85, 4.21, 29.6], [-9.67, 15.19, 28.44], [-7.84, 11.01, 50.75], [-8.76, 13.11, 49.45], [-8.76, 13.11, 46.66], [-8.24, 7.03, 45.37], [-8.77, 13.1, 42.23], [-6.49, 12.92, 40.93], [-6.49, 12.92, 38.15], [-8.77, 13.09, 36.85], [-6.5, 12.91, 33.71], [-11.41, 9.32, 32.42], [-11.01, 13.3, 29.68], [-6.52, 12.88, 28.29], [-11.44, 9.3, 50.75], [-12.36, 11.4, 49.45], [-12.36, 11.4, 46.66], [-7.84, 11.01, 45.37], [-12.37, 11.39, 42.23], [-10.09, 11.21, 40.93], [-10.09, 11.21, 38.15], [-12.37, 11.39, 36.85], [-10.1, 11.2, 33.71], [-11.02, 13.3, 32.44], [-14.58, 11.64, 29.66], [-10.1, 11.23, 28.36], [-4.64, 8.73, 50.75], [-5.56, 10.83, 49.45], [-5.56, 10.83, 46.66], [-5.04, 4.75, 45.37], [-5.57, 10.82, 42.23], [-3.29, 10.65, 40.93], [-3.29, 10.64, 38.15], [-5.57, 10.82, 36.85], [-3.3, 10.63, 33.71], [-8.23, 7.04, 32.44], [-7.82, 11.03, 29.65], [-3.35, 10.64, 28.34], [-8.24, 7.03, 50.75], [-9.16, 9.13, 49.45], [-9.16, 9.12, 46.66], [-4.64, 8.73, 45.37], [-9.17, 9.12, 42.23], [-6.89, 8.94, 40.93], [-6.89, 8.93, 38.15], [-9.17, 9.11, 36.85], [-6.9, 8.93, 33.71], [-7.82, 11.03, 32.43], [-11.37, 9.3, 29.65], [-6.97, 8.89, 28.37], [-1.44, 6.46, 50.75], [-2.36, 8.56, 49.45], [-2.36, 8.56, 46.66], [-1.84, 2.48, 45.37], [-2.37, 8.55, 42.23], [-0.09, 8.37, 40.93], [-0.09, 8.37, 38.15], [-2.37, 8.54, 36.85], [-0.1, 8.36, 33.71], [-5.02, 4.77, 32.4], [-4.65, 8.71, 29.59], [-0.09, 8.33, 28.28], [-5.04, 4.75, 50.75], [-5.96, 6.85, 49.45], [-5.96, 6.85, 46.66], [-1.44, 6.46, 45.37], [-5.97, 6.84, 42.23], [-3.69, 6.66, 40.93], [-3.69, 6.66, 38.15], [-5.97, 6.84, 36.85], [-3.7, 6.65, 33.71], [-4.62, 8.74, 32.4], [-8.28, 7.02, 29.67], [-3.71, 6.63, 28.24], [1.76, 4.18, 50.75], [0.84, 6.28, 49.45], [0.84, 6.28, 46.66], [-14.64, 11.58, 45.37], [0.83, 6.27, 42.23], [3.11, 6.09, 40.93], [3.11, 6.09, 38.15], [0.83, 6.27, 36.85], [3.1, 6.08, 33.71], [-1.82, 2.49, 32.4], [-1.43, 6.49, 29.61], [3.17, 6.1, 28.27], [-1.84, 2.48, 50.75], [-2.76, 4.58, 49.45], [-2.76, 4.57, 46.66], [1.76, 4.18, 45.37], [-2.77, 4.57, 42.23], [-0.49, 4.39, 40.93], [-0.49, 4.38, 38.15], [-2.77, 4.56, 36.85], [-0.5, 4.38, 33.71], [-1.43, 6.48, 32.41], [-5.02, 4.75, 29.58], [-0.45, 4.4, 28.35], [-14.64, 11.58, 50.75], [0.44, 2.3, 49.45], [0.44, 2.3, 46.66], [-11.04, 13.28, 45.37], [0.43, 2.29, 42.23], [-13.29, 13.49, 40.93], [-13.29, 13.48, 38.15], [0.43, 2.29, 36.85], [-13.3, 13.48, 33.71], [1.79, 4.2, 32.4], [-1.81, 2.49, 29.59], [-13.24, 13.47, 28.3]], "relaxed_positions_A": [[-10.0, 13.85, 7.52], [-12.0, 12.82, 6.85], [-12.0, 11.4, 8.97], [-10.0, 15.54, 9.14], [-10.0, 14.2, 11.12], [-12.0, 12.9, 11.06], [-12.0, 11.38, 13.09], [-10.0, 15.51, 13.09], [-10.0, 14.22, 15.09], [-12.0, 12.93, 15.09], [-12.0, 11.38, 17.09], [-10.0, 15.51, 17.09], [-10.0, 14.22, 19.09], [-12.0, 12.93, 19.09], [-12.0, 11.37, 21.08], [-10.01, 15.51, 21.08], [-10.01, 14.23, 23.09], [-12.01, 12.92, 23.11], [-12.0, 10.99, 24.69], [-10.02, 15.34, 25.16], [-6.0, 8.16, 7.52], [-8.0, 7.14, 6.85], [-8.0, 5.71, 8.97], [-6.0, 9.85, 9.14], [-6.0, 8.52, 11.12], [-8.0, 7.21, 11.06], [-4.0, 11.38, 13.09], [-6.0, 9.83, 13.09], [-6.0, 8.53, 15.09], [-8.0, 7.24, 15.09], [-4.0, 11.38, 17.09], [-6.0, 9.83, 17.09], [-6.0, 8.53, 19.09], [-8.0, 7.24, 19.09], [-3.99, 11.37, 21.08], [-6.0, 9.81, 21.09], [-5.98, 8.55, 23.13], [-7.98, 7.25, 23.1], [-3.97, 11.02, 24.7], [-5.98, 9.67, 25.2], [-10.0, 8.16, 7.52], [-8.0, 12.82, 6.85], [-8.0, 11.4, 8.97], [-10.0, 9.85, 9.14], [-10.0, 8.52, 11.12], [-8.0, 12.9, 11.06], [-8.0, 11.38, 13.09], [-10.0, 9.83, 13.09], [-10.0, 8.53, 15.09], [-8.0, 12.93, 15.09], [-8.0, 11.38, 17.09], [-10.0, 9.83, 17.09], [-10.0, 8.53, 19.09], [-8.0, 12.93, 19.09], [-8.0, 11.37, 21.08], [-10.0, 9.81, 21.09], [-10.0, 8.53, 23.13], [-8.01, 12.93, 23.1], [-8.01, 11.0, 24.7], [-10.0, 9.62, 25.21], [-2.0, 8.16, 7.52], [-4.0, 7.14, 6.85], [-4.0, 5.71, 8.97], [-2.0, 9.85, 9.14], [-2.0, 8.52, 11.12], [-4.0, 7.21, 11.06], [-4.0, 5.69, 13.09], [-2.0, 9.83, 13.09], [-2.0, 8.53, 15.09], [-4.0, 7.24, 15.09], [-4.0, 5.69, 17.09], [-2.0, 9.83, 17.09], [-2.0, 8.53, 19.09], [-4.0, 7.24, 19.09], [-4.0, 5.69, 21.09], [-2.0, 9.81, 21.1], [-1.99, 8.54, 23.14], [-3.99, 7.24, 23.12], [-4.0, 5.34, 24.74], [-1.99, 9.63, 25.22], [-14.0, 13.85, 7.52], [-0.0, 1.45, 6.85], [0.0, 0.02, 8.97], [2.0, 4.16, 9.14], [-14.0, 14.2, 11.12], [0.0, 1.53, 11.06], [0.0, 0.0, 13.09], [2.0, 4.14, 13.09], [2.0, 2.84, 15.09], [0.0, 1.55, 15.09], [0.0, 0.0, 17.09], [2.0, 4.14, 17.09], [2.0, 2.84, 19.09], [0.0, 1.55, 19.09], [3.99, 5.69, 21.08], [2.0, 4.11, 21.1], [1.99, 2.85, 23.15], [-0.02, 1.56, 23.11], [-12.04, 16.71, 24.72], [1.98, 3.95, 25.23], [-2.0, 2.47, 7.52], [-0.0, 7.14, 6.85], [0.0, 5.71, 8.97], [-2.0, 4.16, 9.14], [-2.0, 2.83, 11.12], [0.0, 7.21, 11.06], [0.0, 5.69, 13.09], [-2.0, 4.14, 13.09], [-2.0, 2.84, 15.09], [0.0, 7.24, 15.09], [0.0, 5.69, 17.09], [-2.0, 4.14, 17.09], [-2.0, 2.84, 19.09], [0.0, 7.24, 19.09], [-0.0, 5.68, 21.08], [-2.01, 4.12, 21.09], [-2.02, 2.86, 23.13], [-0.0, 7.23, 23.11], [-0.02, 5.3, 24.71], [-2.02, 3.94, 25.23], [-11.03, 13.28, 50.77], [-11.95, 15.38, 49.47], [-11.95, 15.38, 46.68], [-11.43, 9.3, 45.39], [-11.96, 15.37, 42.25], [-9.68, 15.19, 40.95], [-9.69, 15.19, 38.16], [-11.97, 15.37, 36.87], [-9.7, 15.18, 33.73], [-14.62, 11.6, 32.44], [1.84, 4.21, 29.62], [-9.68, 15.19, 28.46], [-7.83, 11.01, 50.77], [-8.75, 13.11, 49.47], [-8.75, 13.1, 46.68], [-8.23, 7.02, 45.39], [-8.76, 13.1, 42.25], [-6.48, 12.92, 40.95], [-6.49, 12.91, 38.16], [-8.77, 13.09, 36.87], [-6.5, 12.91, 33.73], [-11.4, 9.31, 32.44], [-11.02, 13.3, 29.7], [-6.52, 12.89, 28.32], [-11.43, 9.3, 50.77], [-12.35, 11.4, 49.47], [-12.35, 11.4, 46.68], [-7.83, 11.01, 45.39], [-12.36, 11.39, 42.25], [-10.08, 11.21, 40.95], [-10.09, 11.21, 38.16], [-12.37, 11.39, 36.87], [-10.1, 11.2, 33.73], [-11.02, 13.3, 32.45], [-14.58, 11.63, 29.68], [-10.1, 11.23, 28.38], [-4.63, 8.73, 50.77], [-5.55, 10.83, 49.47], [-5.55, 10.83, 46.68], [-5.03, 4.75, 45.39], [-5.56, 10.82, 42.25], [-3.28, 10.64, 40.95], [-3.29, 10.64, 38.16], [-5.57, 10.82, 36.87], [-3.3, 10.63, 33.73], [-8.22, 7.04, 32.45], [-7.82, 11.03, 29.67], [-3.34, 10.64, 28.37], [-8.23, 7.02, 50.77], [-9.15, 9.12, 49.47], [-9.15, 9.12, 46.68], [-4.63, 8.73, 45.39], [-9.16, 9.11, 42.25], [-6.88, 8.94, 40.95], [-6.89, 8.93, 38.16], [-9.17, 9.11, 36.87], [-6.9, 8.92, 33.73], [-7.82, 11.03, 32.44], [-11.37, 9.3, 29.67], [-6.96, 8.89, 28.39], [-1.43, 6.46, 50.77], [-2.35, 8.56, 49.47], [-2.35, 8.55, 46.68], [-1.83, 2.47, 45.39], [-2.36, 8.55, 42.25], [-0.08, 8.37, 40.95], [-0.09, 8.36, 38.16], [-2.37, 8.54, 36.87], [-0.1, 8.36, 33.73], [-5.02, 4.77, 32.41], [-4.65, 8.72, 29.62], [-0.09, 8.34, 28.31], [-5.03, 4.75, 50.77], [-5.95, 6.85, 49.47], [-5.95, 6.85, 46.68], [-1.43, 6.46, 45.39], [-5.96, 6.84, 42.25], [-3.68, 6.66, 40.95], [-3.69, 6.66, 38.16], [-5.97, 6.84, 36.87], [-3.7, 6.65, 33.73], [-4.62, 8.74, 32.42], [-8.27, 7.03, 29.69], [-3.7, 6.64, 28.28], [1.77, 4.18, 50.77], [0.85, 6.28, 49.47], [0.85, 6.28, 46.68], [-14.63, 11.58, 45.39], [0.84, 6.27, 42.25], [3.12, 6.09, 40.95], [3.11, 6.09, 38.16], [0.83, 6.27, 36.87], [3.1, 6.08, 33.73], [-1.81, 2.49, 32.42], [-1.42, 6.49, 29.64], [3.16, 6.1, 28.31], [-1.83, 2.47, 50.77], [-2.75, 4.57, 49.47], [-2.75, 4.57, 46.68], [1.77, 4.18, 45.39], [-2.76, 4.56, 42.25], [-0.48, 4.39, 40.95], [-0.49, 4.38, 38.16], [-2.77, 4.56, 36.87], [-0.5, 4.37, 33.73], [-1.42, 6.48, 32.43], [-5.02, 4.75, 29.6], [-0.46, 4.4, 28.37], [-14.63, 11.58, 50.77], [0.45, 2.3, 49.47], [0.45, 2.3, 46.68], [-11.03, 13.28, 45.39], [0.44, 2.29, 42.25], [-13.28, 13.49, 40.95], [-13.29, 13.48, 38.16], [0.43, 2.28, 36.87], [-13.3, 13.47, 33.73], [1.8, 4.2, 32.42], [-1.81, 2.5, 29.62], [-13.26, 13.47, 28.33]], "largest_force_eV_per_A": 0.025}, "run_times": ["structure search with the learned potential PET-MAD and D3 (240 atoms): 581 s on 16 vCPUs (AMD EPYC).", "r²SCAN+rVV10 potentials and edges of a bulk crystal in our DFT code, 2 runs (4 atoms): 5 to 8 s each on 16 vCPUs (AMD EPYC, Intel Xeon).", "HSE06 band edges of a bulk crystal in our DFT code, 2 runs (4 atoms): 7 to 13 s each on 16 vCPUs (AMD EPYC).", "r²SCAN+rVV10 relaxation of a slab in our DFT code, 5 runs (120 to 240 atoms): 59 to 773 s each on 16 vCPUs (AMD EPYC, Intel Xeon).", "r²SCAN+rVV10 single point of a slab in our DFT code, 2 runs (240 atoms): 290 to 373 s each on 60 vCPUs (Intel Xeon).", "r²SCAN+rVV10 single point of a slab in our DFT code, 3 runs (120 atoms): 72 to 274 s each on 16 vCPUs (AMD EPYC)."]}